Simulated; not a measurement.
{"formula": "CaPdPt2O6", "space_group": "Cmmm", "property": "Raman spectrum", "method": {"name": "harmonic modes at Γ, from force constants, Born charges and Raman tensors by perturbation theory in r²SCAN, with Placzek's formula for a powder's areas at 532 nm and 300 K, off resonance", "program": "The DFT code, with our own scripts for the modes, their symmetries and their areas", "known_error": "In our tests on 40 insulators, half of 110 measured Raman lines were met within 1.4%, and nine in ten within 7%."}, "notes": ["Strongest means of largest area. Widths aren't calculated, and a narrow line may stand taller.", "Only a few kinds of bond are examined in naming a mode's motion, so it may also stretch others.", "The values leave out spin–orbit coupling."], "caution": "Some of these results are doubtful; see the notes after them.", "structure": {"cell": {"a": 7.23, "b": 10.198, "c": 3.206}, "sites": [["Ca", "2a", 0, 0, 0], ["Pd", "2b", 0.5, 0, 0], ["Pt", "4f", 0.25, 0.25, 0.5], ["O", "4j", 0, 0.1631, 0.5], ["O", "8p", 0.2064, 0.3695, 0]], "relaxed_in": "r²SCAN", "starting_structure": "a guess, made by putting other elements into another crystal's structure, and relaxing or resizing it with learned potentials"}, "values": {"lines_allowed_by_symmetry": 9, "strongest_line_cm-1": null, "strongest_line_percent_of_area": null, "strongest_line_efficiency_1e-9_per_cm_per_sr": null, "total_efficiency_1e-9_per_cm_per_sr": null, "lines": [{"frequency_cm-1": 309, "symmetry": "B3g", "area_percent_of_strongest": null, "kinetic_energy_and_motion": "O 100%"}, {"frequency_cm-1": 332, "symmetry": "B1g", "area_percent_of_strongest": null, "kinetic_energy_and_motion": "O 100%"}, {"frequency_cm-1": 386, "symmetry": "Ag", "area_percent_of_strongest": null, "kinetic_energy_and_motion": "O 100%"}, {"frequency_cm-1": 515, "symmetry": "B3g", "area_percent_of_strongest": null, "kinetic_energy_and_motion": "O 100%; stretches Pt–O"}, {"frequency_cm-1": 523, "symmetry": "B2g", "area_percent_of_strongest": null, "kinetic_energy_and_motion": "O 100%; stretches Pt–O"}, {"frequency_cm-1": 523, "symmetry": "Ag", "area_percent_of_strongest": null, "kinetic_energy_and_motion": "O 100%"}, {"frequency_cm-1": 630, "symmetry": "B1g", "area_percent_of_strongest": null, "kinetic_energy_and_motion": "O 100%; stretches Pt–O and Pd–O"}, {"frequency_cm-1": 663, "symmetry": "B1g", "area_percent_of_strongest": null, "kinetic_energy_and_motion": "O 100%; stretches Pt–O"}, {"frequency_cm-1": 665, "symmetry": "Ag", "area_percent_of_strongest": null, "kinetic_energy_and_motion": "O 100%; stretches Pd–O and Pt–O"}], "optical_modes_by_where_symmetry_allows_them": {"Raman": "3Ag + 3B1g + B2g + 2B3g", "infrared": "4B1u + 6B2u + 6B3u", "neither Raman nor infrared": "2Au"}, "mean_electronic_permittivity": 8.98}, "ground_state": {"method": "r²SCAN", "program": "dft", "energy_above_hull_meV_per_atom": 0, "magnetic_order": "none"}, "notes_on_the_results": {"notes": ["In r²SCAN the least direct gap is only 0.65 eV, under our limit of 0.7 eV, below which a response of third order depends strongly on the gap, and may not be converged. So the lines' areas are unsettled, and nothing that rests on them counts as a value.", "By the unsettled areas, the line of largest area, at 630 cm⁻¹ and of symmetry B1g, has an efficiency of 1836 × 10⁻⁹ per cm and steradian, and 29% of the area of all the lines. Together, they have 6227 × 10⁻⁹ per cm and steradian.", "The line at 665 cm⁻¹ is 82% as strong as the strongest, so a small error could make them change places.", "In the vibration at 630 cm⁻¹, with the largest move of an atom taken as 0.1 Å, the first-order changes of length include −0.10 to +0.10 Å for Pd–O (2.00 Å long) and −0.06 to +0.06 Å for Pt–O (2.01 to 2.04 Å long).", "For the three strongest lines by the unsettled areas, the sites with at least 15% of the kinetic energy are: O2 (86%) in the B1g line at 630 cm⁻¹; O2 (100%) in the Ag line at 665 cm⁻¹; O2 (100%) in the B3g line at 515 cm⁻¹. An element's sites are numbered in the structure's order.", "With a least direct gap of only 0.65 eV in r²SCAN, the Raman strengths are rough, and in our test a gap of 1.2 eV gave ZnO the wrong strongest line. They grow fast as a gap narrows, so any error in the gap shows in them, and a laser of 2.33 eV that is near the real gap, or above it, gives other strengths, by resonance.", "A separate calculation of its harmonic spectrum, by frozen waves, found no imaginary mode at its own wavevectors.", "The remaining notes are on the crystal's structure and ground state.", "In our tests on compounds of Rh, Ir, Pd, Pt or Au with oxygen or a halogen, so narrow a gap in r²SCAN was typically 45 to 65% narrower than HSE06's, which may itself be too wide."]}, "run_times": {"this_property": ["r²SCAN DFPT Γ-point phonons, permittivity and Born charges with their ground state (10 atoms, 300 k-points, further k-points of its own for the field's response): 72 s on 16 vCPUs (AMD EPYC).", "r²SCAN DFPT Raman tensors and χ⁽²⁾ with their ground state (10 atoms, 112 k-points, 637-point k-mesh for the density and further k-points of its own for the field's response): 4.2 min on 16 vCPUs (Intel Xeon).", "Together these used 87 vCPU-minutes."]}}